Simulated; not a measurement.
{"series": "Adsorption of BuNH2 on Si(100)", "what_changes": "how the surface is ended", "about": "These values are gathered from the members' own records, and the series may have further members that aren't given here. A pair of members is compared in the methods that have both. The methods disagree on it if two put it in opposite orders, each by more than any stated margin, and it's otherwise too close to tell if one is within that margin. Signs are counted likewise. A percentage is null where the mean size is within the margin. Agreement between methods doesn't show that they're right.", "quantities": [{"quantity": "adsorption energy, in eV", "methods_and_checks": ["Plane-wave PAW DFT, with one adsorbate in a periodic slab's cell. A learned potential proposed the poses, r²SCAN+rVV10 relaxed the best, and the other functionals took its lowest structure, which they relaxed again on metals and left as it was elsewhere, so another form may be lower in them. Each value is for the lowest structure found in which the adsorbate stays whole, counted from the clean slab and the free adsorbate, and is negative for binding. A member that reacted in every start, or in effect in its lowest structure, is missing. Reactions weren't searched for and no barrier was calculated, so a member with no remark on a lower product may be only metastable too. Members can also differ in their cell, as each one's coverage shows, and unlike surfaces in their slab's thickness and in how fully they're ended."], "members": [{"member": "Si(100)-(2×1), with one Cl on each dimer atom", "note": "0.8 per nm²; N bonded to the surface's Si at 1.95 Å, hydrogen-bonded; its class is unchecked against measurements", "r²SCAN+rVV10": -0.55, "rev-vdW-DF2": -0.53, "RPBE-D3": -0.3, "HSE06-D3": -0.57, "ωB97M-V": -0.67}, {"member": "Si(100)-(2×1), with one H on each dimer atom", "note": "0.8 per nm²; no bond to the surface; its class is unchecked against measurements", "r²SCAN+rVV10": -0.38, "rev-vdW-DF2": -0.37, "RPBE-D3": -0.35, "HSE06-D3": -0.42, "ωB97M-V": -0.47}, {"member": "Si(100)-(2×1), with one OH and one H on each dimer, and every OH on the same side of the row", "note": "0.8 per nm²; hydrogen-bonded; counted from a metastable form of the clean slab; its class is unchecked against measurements", "r²SCAN+rVV10": -0.95, "rev-vdW-DF2": -0.93, "RPBE-D3": -0.89, "HSE06-D3": -0.96, "ωB97M-V": -0.89}], "agreement": {"margin": 0.05, "all methods": {"on_each_member's_sign": {"agree": 3, "disagree": 0}, "on_each_pair's_order": {"agree": 2, "disagree": 0, "too_close_to_tell": 1}}, "rev-vdW-DF2 against r²SCAN+rVV10": {"on_each_member's_sign": {"agree": 3, "disagree": 0}, "on_each_pair's_order": {"agree": 3, "disagree": 0}, "mean_difference": 0.0167, "mean_absolute_difference_as_percent_of_the_mean_size": 2.7, "mean_absolute_difference_in_changes_between_members_as_percent_of_their_mean_size": 1.8}, "RPBE-D3 against r²SCAN+rVV10": {"on_each_member's_sign": {"agree": 3, "disagree": 0}, "on_each_pair's_order": {"agree": 2, "disagree": 0, "too_close_to_tell": 1}, "mean_difference": 0.113, "mean_absolute_difference_as_percent_of_the_mean_size": 18.1, "mean_absolute_difference_in_changes_between_members_as_percent_of_their_mean_size": 38.6}, "HSE06-D3 against r²SCAN+rVV10": {"on_each_member's_sign": {"agree": 3, "disagree": 0}, "on_each_pair's_order": {"agree": 3, "disagree": 0}, "mean_difference": -0.0233, "mean_absolute_difference_as_percent_of_the_mean_size": 3.7, "mean_absolute_difference_in_changes_between_members_as_percent_of_their_mean_size": 5.3}, "ωB97M-V against r²SCAN+rVV10": {"on_each_member's_sign": {"agree": 3, "disagree": 0}, "on_each_pair's_order": {"agree": 3, "disagree": 0}, "mean_difference": -0.05, "mean_absolute_difference_as_percent_of_the_mean_size": 14.4, "mean_absolute_difference_in_changes_between_members_as_percent_of_their_mean_size": 31.6}}}]}